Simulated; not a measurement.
{"formula": "Ca3Sn4", "space_group": "Immm", "property": "orbital make-up of the electronic states", "method": {"name": "r²SCAN, with Löwdin's projections of the states", "program": "our DFT code", "known_error": "In our tests on 61 crystals, our DFT code and VASP agreed within 0.05 eV on a centre and 1 point on a share nine times in ten, but another choice of orbitals often changes a share by 10 to 60% of itself, and typically moves a centre by 0.1 eV, or by 0.3 for an early metal's d and 0.7 for a metal's p."}, "notes": ["Our DFT code projects the states on free atoms' orbitals, made orthogonal by Löwdin's method, and our own script averages over energy, so counts and shares are approximate.", "A shell's centre is the mean energy of the middle 80% of its filled states, over all its element's atoms, and its marks are the means around their 10% and 90% points. Its count includes its share of the bonds, so a formally empty shell has one too.", "Energies are from the Fermi level, and states are counted down to −17 eV. A shell may have gaps between its marks, so its centre is a mean and needn't be a level. Weight in a distant band can pull a mark far out, and the centre too.", "Densities of states are of both spins, and are converged to about 5%, except beside narrow peaks and in dips. Those at the Fermi level are averaged over about 0.1 eV, so beside a steep edge they take in its tail.", "The rest of the states lies in shells that aren't named, such as most elements' outer s, or in no orbital, as between the atoms. Most metals' empty p shells aren't projected on, so their neighbours' counts and shares take in part of that weight.", "The empty d shell of Ca is projected on for the shares, and not for the counts.", "The d shell of Ca is wide enough to take in part of the neighbours' states, so its weight at the Fermi level can be too high.", "These states are calculated without spin–orbit coupling, which would split Sn 5p."], "caution": "The crystal's structure or ground state is in some doubt; see the notes after the results.", "values": {"filled_shells": {"Sn 5s": {"electrons_per_atom": 1.6, "centre_eV": -7.59, "lower_mark_eV": -9.7, "upper_mark_eV": -3.5}, "Sn 5p": {"electrons_per_atom": 3.4, "centre_eV": -2.52, "lower_mark_eV": -6.2, "upper_mark_eV": -0.7}}, "states_at_the_fermi_level_per_eV_per_atom": 0.38, "mean_states_per_eV_per_atom_in_ranges_from_the_fermi_level": {"−1.5 to 0 eV": 0.41, "−0.3 to 0 eV": 0.35, "0 to 0.3 eV": 0.48, "0 to 1.5 eV": 0.52}, "shares_at_the_fermi_level_percent": {"Sn 5p": 50, "Ca 3d": 33, "Sn 5s": 9, "the rest": 7}, "states_at_the_fermi_level_per_eV_per_atom_of_its_element": {"Ca 3d": 0.3, "Sn 5s": 0.063, "Sn 5p": 0.34}}, "structure": {"cell": {"a": 4.375, "b": 4.767, "c": 20.573}, "sites": [["Ca", "2a", 0, 0, 0], ["Ca", "4j", 0.5, 0, 0.1819], ["Sn", "4i", 0, 0, 0.4296], ["Sn", "4j", 0.5, 0, 0.3384]], "relaxed_in": "r²SCAN", "starting_structure": "a guess, made by putting other elements into a known structure and scaling its cell"}, "ground_state": {"method": "r²SCAN", "program": "our DFT code", "energy_above_hull_meV_per_atom": 98, "magnetic_order": "none"}, "notes_on_the_results": {"notes": ["Within 1.5 eV of the Fermi level the density of states, per eV and atom and averaged over about 0.1 eV, is highest (0.70) at +0.45 eV. It stays above half of that from −0.13 to +0.83 eV. Within 1.5 eV of the Fermi level it is lowest (0.34) at −0.25 eV.", "The remaining notes are on the crystal's structure and ground state.", "The crystal's relaxation moved far from the starting structure.", "Another structure of this formula, one built by analogy with a form of Ca₃Ge₄, in space group P6_3/m, lies 51 meV per atom below the crystal."]}, "run_times": {"this_property": ["Our DFT code, r²SCAN single point with density of states, 2 runs (7 atoms, 8×8×8 k-mesh, 15×15×15 k-mesh for the density of states): 31 to 32 s each on 16 vCPUs (AMD EPYC).", "Of these, the runs added for the analysis of the shells (methods run: r²SCAN) used 8.5 vCPU-minutes.", "Of these, the runs added for the analysis of the Fermi level (methods run: r²SCAN) used 8.3 vCPU-minutes.", "A calculation may also rest on runs that weren't added for it."]}}